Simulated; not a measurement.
{"material": "P2₁3 RhSi(100) on Fm-3m YN(100)", "family": "metals on semiconductors and insulators", "design": {"substrate": "YN", "film": "RhSi", "fit": 1}, "method": "One abrupt interface between two stoichiometric slabs in vacuum, at 0 K, with the film strained to the substrate. Indices are on the axes of each space group's standard setting. Each crystal was relaxed beforehand in r²SCAN+rVV10 in VASP. The learned potential PET-MAD ranked its faces and endings, and with D3 chose the arrangement, and but for magnetic metals and some other magnets set the film's thinning and inner displacements and each slab's far face, which DFT holds as they are. r²SCAN+rVV10 in our DFT code (PAW, 480 eV, dipole correction) relaxed up to 6 Å on each side of the interface, and the same atoms of each slab alone, for up to three pairs of endings. The values are those of the pair with the highest work of separation less the cost of its two cuts, which is the potential's less what the bare slabs gain in DFT. Band edges are those of the unstrained bulk crystals in HSE06, plus any spin–orbit shift from r²SCAN in VASP, lined up by the atoms' potentials in each slab's middle, and followed to the interface along any field there.", "check_against_measurements": {"summary": "The barriers were compared with published measurements on 249 pairs, whatever face was measured and with a pair's two barriers related by its measured gap, and were 0.45 eV off for electrons and 0.53 for holes (root mean square), with the largest misses on wide gaps. Their differences between two substrates under one metal beat predicting none, though for electrons only narrowly without the gaps of over 5 eV, but those between two metals on one substrate didn't: they were 0.44 eV off against 0.38, though 70% of those measured at 0.2 eV or more had the right sign. The works were compared with those of 62 pairs, mostly from liquid drops on ceramics or glass and then raised by 28% (the median by which the solid metals' calculated surface energies exceed their liquids' measured surface tensions), and were 0.76 J/m² too high on average, most of all on nitrides, SiC and diamond, and their differences were worse than predicting none (1.04 against 0.54 J/m²). The dipole is unchecked. Where two metals' barriers were calculated to differ by 0.65 eV or more, the measured difference was typically a third of that, so a ranking of metals is the calculation's, and may not hold in real contacts. The 25 electron barriers that were calculated at 0.6 eV or less, with 1.5 eV or more for holes, were 0.5 eV too low on average. About a fifth of the library was added after this comparison: most of its magnets, ordered alloys and semimetals, every crystal of over 24 atoms, and those with Pr, Nd or a noble gas. Eleven electron barriers with those metals, seven of them Cr's, were then 0.77 eV off, or 0.43 without Cr on BN, which was 2.2 eV too low. Three more were stopped unfinished.", "properties": {"electron barrier": {"bar": "missed, with an error in a change of substrate of 0.63 eV, against a bar of 0.40 and 1.31 for predicting no change", "least_change_taken_as_resolved": "0.65 eV"}, "hole barrier": {"bar": "missed, with an error in a change of substrate of 0.80 eV, against a bar of 0.40 and 1.71 for predicting no change", "least_change_taken_as_resolved": "0.8 eV"}}, "failed": {"a barrier's change between two metals on one substrate": "an error of 0.44 eV, against a bar of 0.40 and 0.38 for predicting no change", "work of separation": "an error in a change of 1.04 J/m², against a bar of 0.45 and 0.54 for predicting no change"}}, "known_limit": "Against measurements of liquid metals on crystals with a gap, this method's works of separation did worse than predicting no change. They are those of ideal, clean faces, and can be many times the measured ones, above all on diamond, SiC and nitrides. Our DFT code often warns that a k-mesh, which is shifted off Γ, lacks the crystal's symmetry. For 107 bulk crystals with that warning, the HSE06 gaps were within 0.1 eV of VASP's. Its effect on the slabs is untested.", "warnings": ["Nothing tests how far the two crystals would react in time, or whether this interface could be grown. Other faces, endings or oxygen contents can give very different values."], "caution": "Some of these results are doubtful; see the notes after them.", "substrate": {"formula": "YN", "space_group": "Fm-3m", "lattice_lengths_A": [4.887, 4.887, 4.887], "face": "(100)", "cells_in_the_ending": 1, "outer_planes_before_relaxing": "YN, YN at 2.4 Å", "on_the_relaxed_bare_face": "each element's outermost atom lies at a depth of 0.0 Å for Y and 0.0 Å for N", "hse06_gap_eV": 1.06, "r2scan_rvv10_gap_without_spin_orbit_coupling_eV": 0.55, "spin_orbit_coupling_included": true, "bare_ionisation_energy_eV": 3.99, "bare_electron_affinity_eV": 2.92}, "film": {"formula": "RhSi", "space_group": "P2_13", "lattice_lengths_A": [4.678, 4.678, 4.678], "face": "(100)", "cells_in_the_ending": 1, "outer_planes_before_relaxing": "RhSi, RhSi at 0.9 Å, RhSi at 2.3 Å", "on_the_relaxed_bare_face": "each element's outermost atom lies at a depth of 0.0 Å for Rh and 0.0 Å for Si", "note": "The lattice lengths are the unstrained crystal's, and the bare levels the strained film's.", "bare_work_function_eV": 4.65}, "fit": "1 cell of RhSi(100) on 2 of YN(100), with [001] along [001], in 23.9 Å² and 60 atoms; the film is strained by +4.5% and +4.5% in the plane and −2.8% along its normal", "values": {"electron_barrier_eV": -0.21, "hole_barrier_eV": 1.27, "work_of_separation_J_per_m2": 2.24, "shortest_distance_across_A": 1.89, "interface_dipole_eV": 1.93}, "standard_errors": {"electron_barrier_eV": 0.21, "hole_barrier_eV": 0.21, "interface_dipole_eV": 0.21}, "definitions": {"electron_barrier_eV": "The substrate's conduction edge less the Fermi level.", "hole_barrier_eV": "The Fermi level less the substrate's valence edge.", "work_of_separation_J_per_m2": "The energy to part the interface into two relaxed slabs, with the film still strained.", "shortest_distance_across_A": "The shortest distance between an atom of the substrate and one of the film.", "interface_dipole_eV": "How far joining raises the film's levels against the substrate's, from where a common vacuum level puts them.", "standard_errors": "Rough allowances for tied endings, a field in a slab, charge in r²SCAN's bands or a semimetal's gap on the k-mesh. They aren't statistical, and leave out the method's own error."}, "search": ["the learned potential PET-MAD, with D3's dispersion, relaxed 32 placings, and has a work of separation of 2.44 J/m² for this one", "YN ends, before relaxing and in one cell of its face, in YN, YN at 2.4 Å", "RhSi ends, before relaxing and in one cell of its face, in RhSi, RhSi at 0.9 Å, RhSi at 2.3 Å", "RhSi is chiral, and the search may have laid it in either hand"], "other_endings": [], "bonding": "shortest distance across 1.89 Å (Si–N, the film's atom first); contacts within 1.17 times their covalent radii and 0.7 Å of both atoms' shortest: Si–N 4.2 per nm² at 1.89 Å, Rh–N 4.2 per nm² at 2.27 Å, Rh–Y 8.4 per nm² at 2.79–3.05 Å, Si–Y 4.2 per nm² at 3.03 Å", "structure": {"cell_A": [[3.455, 3.455, 0.0], [-3.455, 3.455, 0.0], [0.0, 0.0, 48.0]], "symbols": "Y N Y N Y N Y N Y N Y N Y N Y N Y N Y N Y N Y N Y N Y N Y N Y N Y N Y N Y N Y N Rh Si Si Rh Rh Si Si Rh Rh Si Si Rh Rh Si Si Rh Rh Si Si Rh", "substrate_atoms": 40, "positions_from_the_learned_potential_A": [[-1.73, 5.18, 7.17], [3.45, 3.45, 7.21], [-3.45, 3.46, 9.55], [1.72, 1.73, 9.54], [1.73, 1.73, 12.01], [-0.0, 3.46, 12.01], [3.46, 3.46, 14.45], [-1.73, 5.18, 14.45], [1.73, 1.73, 16.89], [-0.0, 3.46, 16.89], [0.0, 0.0, 19.34], [1.73, 1.73, 19.34], [1.73, 1.73, 21.78], [-0.0, 3.46, 21.78], [0.0, 0.0, 24.22], [1.73, 1.73, 24.22], [-1.72, 5.19, 26.67], [-0.01, 3.44, 26.7], [0.03, 0.06, 29.04], [-1.67, 5.22, 28.95], [1.73, 5.18, 7.17], [-0.0, 3.45, 7.21], [0.0, 3.46, 9.55], [1.72, 5.18, 9.54], [1.73, 5.18, 12.01], [3.46, 3.46, 12.01], [-0.0, 3.46, 14.45], [1.73, 5.18, 14.45], [1.73, 5.18, 16.89], [3.46, 3.46, 16.89], [0.0, 3.46, 19.34], [1.73, 5.18, 19.34], [1.73, 5.18, 21.78], [3.46, 3.46, 21.78], [0.0, 3.46, 24.22], [1.73, 5.18, 24.22], [1.72, 5.18, 26.63], [0.01, 0.01, 26.68], [-0.03, 3.43, 29.11], [1.7, 5.13, 29.21], [-0.47, 2.82, 40.8], [0.58, 0.63, 40.83], [1.27, 4.52, 40.2], [-1.09, 5.69, 40.06], [-2.23, 3.24, 38.69], [0.24, 2.18, 38.7], [-0.42, 5.1, 37.87], [2.07, 4.0, 37.78], [-0.38, 3.05, 36.56], [-2.77, 3.97, 36.47], [1.31, 4.51, 35.58], [2.19, 2.19, 35.5], [-2.2, 3.12, 34.35], [0.15, 2.21, 34.25], [-0.41, 5.1, 33.35], [2.09, 4.03, 33.24], [-0.39, 3.02, 32.12], [-2.72, 3.91, 32.01], [1.4, 5.0, 31.02], [-1.17, 5.6, 31.17]], "relaxed_positions_A": [[-1.73, 5.18, 7.17], [3.45, 3.45, 7.21], [-3.45, 3.46, 9.55], [1.72, 1.73, 9.54], [1.73, 1.73, 12.01], [0.0, 3.46, 12.01], [3.46, 3.46, 14.45], [-1.73, 5.18, 14.45], [1.73, 1.73, 16.89], [0.0, 3.46, 16.89], [0.0, 0.0, 19.34], [1.73, 1.73, 19.34], [1.73, 1.73, 21.78], [0.0, 3.46, 21.78], [0.0, 0.0, 24.22], [1.73, 1.73, 24.22], [-1.72, 5.19, 26.66], [-0.02, 3.44, 26.67], [0.04, 0.05, 29.05], [-1.66, 5.25, 28.95], [1.73, 5.18, 7.17], [-0.0, 3.45, 7.21], [0.0, 3.46, 9.55], [1.72, 5.18, 9.54], [1.73, 5.18, 12.01], [3.46, 3.46, 12.01], [0.0, 3.46, 14.45], [1.73, 5.18, 14.45], [1.73, 5.18, 16.89], [3.46, 3.46, 16.89], [0.0, 3.46, 19.34], [1.73, 5.18, 19.34], [1.73, 5.18, 21.78], [3.46, 3.46, 21.78], [0.0, 3.46, 24.22], [1.73, 5.18, 24.22], [1.72, 5.18, 26.64], [0.01, 0.01, 26.66], [-0.01, 3.43, 29.11], [1.72, 5.16, 29.21], [-0.49, 2.79, 40.79], [0.56, 0.6, 40.83], [1.24, 4.49, 40.2], [-1.12, 5.65, 40.06], [-2.26, 3.21, 38.69], [0.22, 2.15, 38.69], [-0.44, 5.07, 37.86], [2.04, 3.97, 37.78], [-0.4, 3.02, 36.56], [-2.79, 3.94, 36.46], [1.27, 4.53, 35.59], [2.22, 2.18, 35.54], [-2.22, 3.14, 34.32], [0.16, 2.22, 34.23], [-0.45, 5.11, 33.34], [2.04, 4.02, 33.28], [-0.42, 3.04, 32.1], [-2.76, 3.89, 31.98], [1.39, 4.95, 31.05], [-1.22, 5.61, 31.14]], "largest_force_eV_per_A": 0.023}, "notes_on_the_results": {"warnings": ["The Fermi level has reached r²SCAN's own conduction band, whose carriers hold it back, so the barriers are less sure. The edges are read just behind the relaxed atoms.", "A negative barrier's size isn't reliable, since the edges were corrected after the charge had settled, and the k-mesh misses the band's extremum. It means that there is little or no barrier, and that the other is about the gap."]}, "run_times": ["structure search with the learned potential PET-MAD and D3 (60 atoms): 98 s on 16 vCPUs (AMD EPYC).", "r²SCAN+rVV10 potentials and edges of a bulk crystal in our DFT code (2 atoms): 4 s on 16 vCPUs (AMD EPYC).", "HSE06 band edges of a bulk crystal in our DFT code (2 atoms): 5 s on 16 vCPUs (AMD EPYC).", "r²SCAN+rVV10 relaxation of a slab in our DFT code, 3 runs (20 to 60 atoms): 23 to 180 s each on 16 vCPUs (AMD EPYC, Intel Xeon).", "r²SCAN+rVV10 single point of a slab in our DFT code, 3 runs (20 to 60 atoms): 30 to 170 s each on 16 vCPUs (AMD EPYC, Intel Xeon)."]}